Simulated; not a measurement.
{"series": "Pairs of Ge on a site of Si with a defect on a site of Si in β-Si3N4, at the charge -2", "what_changes": "the partner", "about": "These values are gathered from the members' own records, and the series may have further members that aren't given here. A pair of members is compared in the methods that have both. The methods disagree on it if two put it in opposite orders, each by more than any stated margin, and it's otherwise too close to tell if one is within that margin. Signs are counted likewise. A percentage is null where the mean size is within the margin. Agreement between methods doesn't show that they're right.", "quantities": [{"quantity": "the relaxation volume with the Fermi level tied to the valence band's edge, in Å³", "methods_and_checks": ["Plane-wave PAW DFT, from supercells' stresses, with each method on its own lattice. Against measurements, and as a share of their mean size, HSE06 missed the volumes of 12 dopants in Si, Ge, GaAs and diamond by 20% on average, the pressure shifts of 16 levels in Si, Ge, GaAs and InP by 19%, and the traceless dipoles of 6 defects in Si and diamond by 26%, with every clear sign right. Most of those levels' shifts are largely the band's own. No other host was checked, and so no oxide or nitride."], "members": [{"member": "C on a site of Si", "HSE06": 2.5, "DD-r²SCAN": 2.4, "r²SCAN": 2.9}, {"member": "Hf on a site of Si", "HSE06": 16.4, "DD-r²SCAN": 16.2, "r²SCAN": 16.5}, {"member": "a vacancy of Si", "HSE06": 2.4, "DD-r²SCAN": 2.3, "r²SCAN": 2.7}], "agreement": {"margin": 0.7, "all methods": {"on_each_member's_sign": {"agree": 3, "disagree": 0}, "on_each_pair's_order": {"agree": 2, "disagree": 0, "too_close_to_tell": 1}}, "DD-r²SCAN against HSE06": {"on_each_member's_sign": {"agree": 3, "disagree": 0}, "on_each_pair's_order": {"agree": 2, "disagree": 0, "too_close_to_tell": 1}, "mean_difference": -0.133, "mean_absolute_difference_as_percent_of_the_mean_size": 1.9, "mean_absolute_difference_in_changes_between_members_as_percent_of_their_mean_size": 0.7}, "r²SCAN against HSE06": {"on_each_member's_sign": {"agree": 3, "disagree": 0}, "on_each_pair's_order": {"agree": 2, "disagree": 0, "too_close_to_tell": 1}, "mean_difference": 0.267, "mean_absolute_difference_as_percent_of_the_mean_size": 3.8, "mean_absolute_difference_in_changes_between_members_as_percent_of_their_mean_size": 2.1}}}]}